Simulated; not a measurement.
{"reaction": "Ti(N(CH3)2)3Cp + HCl → Ti(N(CH3)2)2CpCl + HN(CH3)2", "what": "Protolysis in the gas: the Cl of HCl takes the place of N(CH3)2 on Ti, and that leaves with its H.", "abbreviations": {"Cp": "cyclopentadienyl, C5H5"}, "about": "One reaction of two uncharged molecules in the gas. The first is a precursor for atomic layer or chemical vapour deposition, a fragment of one or the product of its earlier exchanges, and the other a co-reactant, etchant, by-product or radical that it may meet. Such reactions run where doses overlap, and are only analogues of those on a surface. The reaction was listed by rule, so the same pair may react faster in another way, and its molecules may never have been made. Each is taken as a monomer, though some, such as BH3 and many of Al's, dimerise. Formulas show which atoms are joined, and no multiple bonds.", "method": {"program": "PySCF 2.15.1, in Gaussian basis sets with density fitting. Elements beyond Kr have scalar-relativistic core potentials, and lighter ones no relativity.", "search": "The learned potential OrbMol-v2 searched each molecule's shapes, conformers and spins. It sought the path from random guesses with the bonds half made, and by drawing the free molecules together, and followed each saddle down on both sides. Isomers of one complex are taken to interconvert freely.", "structures": "The lowest few forms of each molecule and the lowest path's saddles were relaxed in ωB97X-D3(BJ), in def2-TZVP with def2-SVP on C and H. So were that path's intermediates, and the reactants' complex and the deepest one where the potential binds them by over 34 kJ/mol, in one whole spin. That functional also gave the harmonic vibrations (by finite differences), the dipoles, the Mayer bond orders and the Hirshfeld charges, whose free atoms are spherical, spin-restricted Hartree–Fock ones.", "energies": "Single points on those structures in def2-TZVPD, with no counterpoise correction. ωB97M-V is the main method, and each molecule has the spin that is lowest in it. Open shells are unrestricted, and so is a singlet saddle, pair's complex or molecule with a partly filled d shell, where ωB97X-D3(BJ) finds that lower. Those states were tested for stability only in that functional, from which the others start. The d⁰ molecules of Cr, Ru and Os were tested too, unless a doubt says otherwise, but are taken as open shells only where all four functionals prefer that by 8 kJ/mol or more, since exact exchange favours it. Other singlet molecules are restricted and untested. r²SCAN has no exact exchange, and usually puts barriers too low. Spin–orbit coupling is left out, but for the levels of free O, OH and halogen atoms, which are from separate first-order PBE0 runs in our DFT code.", "thermal_terms": "Ideal gases at 1 bar, of rigid rotors with unscaled harmonic vibrations, each in one conformer. The entropy of modes under about 100 cm⁻¹ is damped by Grimme's formula. All the methods share these terms.", "rates": "Transition-state theory from the free reactants over each saddle, with Eckart's tunnelling. That is in series with their meeting, as hard spheres 5 Å across, and with the products' parting, by detailed balance with such a meeting (or for a single product, with its falling apart at kT/h). They're forward rates, in the limit of high pressure, with any complex in a steady state. An error of 10 kJ/mol changes one eightfold at 300 °C. The shared entropies' error can be tenfold too, and isn't in the spread."}, "known_errors": ["Against measurements on small molecules, ωB97M-V missed three of our five marks. Its reaction enthalpies are off by 7 kJ/mol on average (8%) in 27 cases with no transition metal, which passed, and by 20 (24%) in 14 with one, which missed. Its 16 rates of abstraction are off threefold on average, which passed. Its 12 other rates are off twentyfold, and their changes between like cases by 106%, which missed. The worst are its only two of transition metals: Ti(NMe2)4 with NH3 is ten million times too slow, for no known reason, and Fe(CO)4 with H2, which changes spin, 20,000 times too fast. Its 20 activation energies are off by 7 kJ/mol (42%), which missed. In that order CCSD(T), which lacks that Ti case, is off by 6%, 16%, elevenfold, eightfold and 21%. Four more cases have no calculated rate. Nearly all the rates are of silanes and germanes, and none is of Mo, W, Ru, Rh or Ir, nor of an exchange between centres, a silylation, an addition to an oxo or a transfer of O.", "In 47 random cases with a rate, most of them small, a separate search from other random starts gave one over ten times higher in 1 (2%), by 300,000 times, and over ten times lower in 2.", "DFT refines only the potential's lowest saddle for a stage, unless that fails. "], "molecules": {"Ti(N(CH3)2)3Cp": {"spin": "singlet", "reacting_bonds": ["Ti–N 1.91 Å, order 1.00"], "dipole_D": 0.39, "symmetry_number": 1}, "HCl": {"spin": "singlet", "reacting_bonds": ["H–Cl 1.28 Å, order 0.99"], "dipole_D": 1.26, "symmetry_number": 1}, "Ti(N(CH3)2)2CpCl": {"spin": "singlet", "reacting_bonds": ["Ti–Cl 2.29 Å, order 1.06"], "dipole_D": 3.66, "symmetry_number": 1}, "HN(CH3)2": {"spin": "singlet", "reacting_bonds": ["H–N 1.01 Å, order 0.98"], "dipole_D": 1.07, "symmetry_number": 1}}, "reaction_enthalpy_at_298_K_kJ_mol": {"ωB97M-V": -105.6, "PW6B95-D3(BJ)": -109.1, "PBE0-D3(BJ)": -108.1, "r²SCAN-D4": -106.5, "range": "3.5 kJ/mol, 3% of their mean size", "signs": "agree"}, "of_which_zero_point_kJ_mol": 15.8, "reaction_entropy_at_298_K_J_mol_K": 22.2, "ωB97M-V_reaction_free_energy_at_1_bar_kJ_mol": {"100 °C": -114.3, "200 °C": -117.0, "300 °C": -119.5, "400 °C": -121.9}, "paths": [{"whole_spin": "singlet", "tries": 318, "path": "The lowest that one search found. A lower one may exist.", "another_search": "Those tries were in two searches, and the other's path is 3.1 powers of ten slower at 300 °C in ωB97M-V.", "stages": [{"no_barrier": "On the potential the free reactants can fall together into the products' complex with no barrier. ωB97X-D3(BJ) single points at 21 places on that approach, from +6 to -118 kJ/mol over those molecules in their lowest spins, show none over 4 kJ/mol, though one between two of them wouldn't show, and that functional and basis tend to bind more than ωB97M-V does."}], "lowest_complexes_found": [{"what": "the products' complex", "enthalpy_over_the_free_reactants_at_298_K_kJ_mol": {"ωB97M-V": -94.8, "PW6B95-D3(BJ)": -101.1, "PBE0-D3(BJ)": -91.8, "r²SCAN-D4": -92.4, "range": "9.3 kJ/mol, 10% of their mean size", "signs": "agree"}, "entropy_at_298_K_J_mol_K": -174.8, "parting": ["Ti–N 2.48 Å, order 0.33", "H–Cl 2.11 Å, order 0.12"], "forming": ["Ti–Cl 2.51 Å, order 0.86", "H–N 1.02 Å, order 0.90"], "charge_on_the_first_reactants_atoms_e": 0.23}, {"what": "an intermediate that of the reacting bonds has only the old Ti–N and the new H–N, off the path that was found", "enthalpy_over_the_free_reactants_at_298_K_kJ_mol": {"ωB97M-V": -83.5, "PW6B95-D3(BJ)": -80.7, "PBE0-D3(BJ)": -85.1, "r²SCAN-D4": -79.9, "range": "5.2 kJ/mol, 6% of their mean size", "signs": "agree"}, "entropy_at_298_K_J_mol_K": -159.1, "parting": ["Ti–N 2.13 Å, order 0.59", "H–Cl 1.91 Å, order 0.39"], "forming": ["Ti–Cl 3.99 Å, order 0.11", "H–N 1.07 Å, order 0.75"], "charge_on_the_first_reactants_atoms_e": 0.48}]}], "rates": {"caution": "Some of these results are doubtful; see the notes after them.", "no_saddle": "The methods enter only by the reaction's free energy, so their agreement says nothing of the rate's error.", "°C": [100, 200, 300, 400], "log10_rate_constant_cm3_per_molecule_and_s": {"hard spheres": [-9.4, -9.4, -9.3, -9.3]}, "ωB97M-V_log10_chance_per_collision": [0.0, 0.0, 0.0, 0.0], "ωB97M-V_limited_at_300_°C_by": "the reactants' meeting, so this is only a ceiling, and the need to line up can make the real rate far lower", "notes_on_the_results": {"caution": ["The other search's path has a saddle, whose enthalpy in ωB97M-V is -6 kJ/mol over the free reactants, and gives a log10 rate constant of -12.4 at 300 °C. The path here may go through as narrow a pass, whose entropy its ceiling leaves out, so the real rate may be as low as that."]}}, "doubts": ["Some of these results are doubtful; see the notes after them."], "notes_on_the_results": {"doubts": ["The other search's path has a saddle, whose enthalpy in ωB97M-V is -6 kJ/mol over the free reactants, and gives a log10 rate constant of -12.4 at 300 °C. The path here may go through as narrow a pass, whose entropy its ceiling leaves out, so the real rate may be as low as that."]}, "run_times": ["search over shapes, conformers and spins, with the learned potential OrbMol-v2, 2 runs (30 to 38 atoms): 174 to 296 s each on 16 vCPUs (AMD EPYC).", "ωB97X-D3(BJ) relaxations and vibrations, and single points in four functionals, in PySCF, 2 runs (30 to 38 atoms): 4,682 to 7,321 s each on 16 vCPUs (AMD EPYC, Intel Xeon).", "search over shapes, conformers and spins, with the learned potential OrbMol-v2, 2 runs (2 to 10 atoms): 10 to 25 s each on 4 vCPUs (AMD EPYC).", "ωB97X-D3(BJ) relaxations and vibrations, and single points in four functionals, in PySCF, 2 runs (2 to 10 atoms): 8 to 95 s each on 4 vCPUs (AMD EPYC).", "search for a reaction's path, with the learned potential OrbMol-v2, 2 runs (40 atoms): 2,632 to 3,974 s each on 16 vCPUs (Intel Xeon).", "ωB97X-D3(BJ) saddle search and vibrations, and single points in four functionals, in PySCF, 2 runs (40 atoms): 6,185 to 6,908 s each on 32 vCPUs (AMD EPYC).", "ωB97X-D3(BJ) relaxation of a complex, its vibrations, and single points in four functionals, in PySCF, 2 runs (40 atoms): 6,691 to 9,545 s each on 32 vCPUs (AMD EPYC).", "ωB97X-D3(BJ) single points along a path, in PySCF (40 atoms): 1,055 s on 32 vCPUs (Intel Xeon)."]}